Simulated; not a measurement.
{"series": "Substitution in water of CCCC(=O)OC[Si:1](OC)(OC)[O:2]C, with 3 further water molecules", "what_changes": "the etchant", "about": "These values are gathered from the members' own records, and the series may have further members that aren't given here. A pair of members is compared in the methods that have both. The methods disagree on it if two put it in opposite orders, each by more than any stated margin, and it's otherwise too close to tell if one is within that margin. Signs are counted likewise. A percentage is null where the mean size is within the margin. Agreement between methods doesn't show that they're right.", "quantities": [{"quantity": "the free-energy barrier at 25 °C, in kJ/mol, as the largest rise from the separate reactants, their complex or an intermediate", "methods_and_checks": ["Each cluster is a free molecule, whose name gives the bond that breaks after a dash, or as atoms 1 and 2 of its SMILES, and one step's rate isn't a film's etch rate. The functionals' values are def2-TZVPD single points by PySCF 2.15.1, in SMD water unless another continuum is named, on B3LYP-D4's structures, which a learned potential proposed, and with B3LYP-D4's vibrations. Any CCSD(T) is Psi4 1.11's DLPNO, with MP2's correction to the basis limit and ωB97M-V's solvation. The separate reactants are the cluster alone, and the etchant with its waters, each at 1 mol/L but for water, which is pure. Every method's barrier is along the path whose top is the lowest found by ωB97M-V, though it may start from a minimum beside that path, and every method's highest free energy is on that same path, which needn't be the lowest by the other methods. These calculations missed their check against measurements. ωB97M-V's barriers are 13 kJ/mol (17%) off on average for molecules in water, and order 49 of 53 clearly different pairs rightly, but its differences are about as far off as the measured ones are large. Against films' etch rates it's 27 kJ/mol (30%) off for Si, Ge and their compounds, and 44 (54%) too low for metals' oxides. It orders only 24 of 35 clear pairs of films rightly, and wrongly makes nitride faster than silica in dilute HF, and Ge slower than Si in H₂O₂.", "Water's own path also runs in such a bath, so a barrier above water's doesn't mean that this etchant slows the step.", {"for": ["H₃O⁺ (hydrolysis)"], "about": "H₃O⁺ has to stay beside the bond, and one of its own few waters attacks, so its barrier is probably higher than in a bath. "}], "members": [{"member": "OH⁻", "note": "Associative.", "ωB97M-V": 58.7, "PBE0-D3(BJ)": 69.9, "r²SCAN-D4": 56.4, "LC-ωPBE-D3(BJ)": 70.5, "ωB97M-V in C-PCM": 60.8}, {"member": "H₃O⁺ (hydrolysis)", "note": "Associative.", "PBE0-D3(BJ)": 69.8, "r²SCAN-D4": 64.9, "LC-ωPBE-D3(BJ)": 71.8, "ωB97M-V in C-PCM": 68.3}]}, {"quantity": "the path's highest free energy above the separate reactants at 25 °C, in kJ/mol", "methods_and_checks": ["Each cluster is a free molecule, whose name gives the bond that breaks after a dash, or as atoms 1 and 2 of its SMILES, and one step's rate isn't a film's etch rate. The functionals' values are def2-TZVPD single points by PySCF 2.15.1, in SMD water unless another continuum is named, on B3LYP-D4's structures, which a learned potential proposed, and with B3LYP-D4's vibrations. Any CCSD(T) is Psi4 1.11's DLPNO, with MP2's correction to the basis limit and ωB97M-V's solvation. The separate reactants are the cluster alone, and the etchant with its waters, each at 1 mol/L but for water, which is pure. Every method's barrier is along the path whose top is the lowest found by ωB97M-V, though it may start from a minimum beside that path, and every method's highest free energy is on that same path, which needn't be the lowest by the other methods. These calculations missed their check against measurements. ωB97M-V's barriers are 13 kJ/mol (17%) off on average for molecules in water, and order 49 of 53 clearly different pairs rightly, but its differences are about as far off as the measured ones are large. Against films' etch rates it's 27 kJ/mol (30%) off for Si, Ge and their compounds, and 44 (54%) too low for metals' oxides. It orders only 24 of 35 clear pairs of films rightly, and wrongly makes nitride faster than silica in dilute HF, and Ge slower than Si in H₂O₂.", "Water's own path also runs in such a bath, so a barrier above water's doesn't mean that this etchant slows the step.", {"for": ["H₃O⁺ (hydrolysis)"], "about": "H₃O⁺ has to stay beside the bond, and one of its own few waters attacks, so its barrier is probably higher than in a bath. "}], "members": [{"member": "OH⁻", "ωB97M-V": 58.7, "PBE0-D3(BJ)": 69.9, "r²SCAN-D4": 56.4, "LC-ωPBE-D3(BJ)": 70.5, "ωB97M-V in C-PCM": 60.8}, {"member": "H₃O⁺ (hydrolysis)", "PBE0-D3(BJ)": 69.8, "r²SCAN-D4": 64.9, "LC-ωPBE-D3(BJ)": 71.8, "ωB97M-V in C-PCM": 68.3}]}]}